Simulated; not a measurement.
{"material": "Fd-3m LuRh₂(111) on P4₂/mnm TiO₂(101)", "family": "metals on semiconductors and insulators", "design": {"substrate": "TiO2", "film": "LuRh2", "fit": 1}, "method": "One abrupt interface between two stoichiometric slabs in vacuum, at 0 K, with the film strained to the substrate. The bulk runs that line the slabs up are on that build too, but HSE06's edges are from an earlier one, and keep the places that they have there against the middle of r²SCAN+rVV10's gap. Indices are on the axes of each space group's standard setting. Each crystal was relaxed beforehand in r²SCAN+rVV10 in VASP. The learned potential PET-MAD ranked its faces and endings, and with D3 chose the arrangement, and but for magnetic metals and some other magnets set the film's thinning and inner displacements and each slab's far face, which DFT holds as they are. On earlier builds of our DFT code (PAW, 480 eV, dipole correction), r²SCAN+rVV10 first relaxed up to 6 Å on each side of the interface, and the same atoms of each slab alone, for up to three pairs of endings. The values are those of the pair with the highest work of separation less the cost of its two cuts, which is the potential's less what the bare slabs gain in DFT. Band edges are those of the unstrained bulk crystals in HSE06, plus any spin–orbit shift, lined up by the atoms' potentials in each slab's middle, and followed to the interface along any field there.", "check_against_measurements": {"summary": "The barriers were compared with published measurements on 249 pairs, whatever face was measured and with a pair's two barriers related by its measured gap, and were 0.45 eV off for electrons and 0.53 for holes (root mean square), with the largest misses on wide gaps. Their differences between two substrates under one metal beat predicting none, though for electrons only narrowly without the gaps of over 5 eV, but those between two metals on one substrate didn't: they were 0.44 eV off against 0.38, though 70% of those measured at 0.2 eV or more had the right sign. The works were compared with those of 62 pairs, mostly from liquid drops on ceramics or glass and then raised by 28% (the median by which the solid metals' calculated surface energies exceed their liquids' measured surface tensions), and were 0.76 J/m² too high on average, most of all on nitrides, SiC and diamond, and their differences were worse than predicting none (1.04 against 0.54 J/m²). The dipole is unchecked. Where two metals' barriers were calculated to differ by 0.65 eV or more, the measured difference was typically a third of that, so a ranking of metals is the calculation's, and may not hold in real contacts. The 25 electron barriers that were calculated at 0.6 eV or less, with 1.5 eV or more for holes, were 0.5 eV too low on average. About a fifth of the library was added after this comparison: most of its magnets, ordered alloys and semimetals, every crystal of over 24 atoms, and those with Pr, Nd or a noble gas. Eleven electron barriers with those metals, seven of them Cr's, were then 0.77 eV off, or 0.43 without Cr on BN, which was 2.2 eV too low. Three more were stopped unfinished.", "properties": {"electron barrier": {"bar": "missed, with an error in a change of substrate of 0.63 eV, against a bar of 0.40 and 1.31 for predicting no change", "least_change_taken_as_resolved": "0.65 eV"}, "hole barrier": {"bar": "missed, with an error in a change of substrate of 0.80 eV, against a bar of 0.40 and 1.71 for predicting no change", "least_change_taken_as_resolved": "0.8 eV"}}, "failed": {"a barrier's change between two metals on one substrate": "an error of 0.44 eV, against a bar of 0.40 and 0.38 for predicting no change", "work of separation": "an error in a change of 1.04 J/m², against a bar of 0.45 and 0.54 for predicting no change"}}, "known_limit": "Against measurements of liquid metals on crystals with a gap, this method's works of separation did worse than predicting no change. They are those of ideal, clean faces, and can be many times the measured ones, above all on diamond, SiC and nitrides.", "warnings": ["Nothing tests how far the two crystals would react in time, or whether this interface could be grown. Other faces, endings or oxygen contents can give very different values."], "caution": "Some of these results are doubtful; see the notes after them.", "substrate": {"formula": "TiO2", "space_group": "P4_2/mnm", "lattice_lengths_A": [4.587, 4.587, 2.957], "face": "(101)", "cells_in_the_ending": 1, "outer_planes_before_relaxing": "O₂, Ti₂ at 0.8 Å, O₂ at 1.5 Å, O₂ at 2.5 Å", "on_the_relaxed_bare_face": "each element's outermost atom lies at a depth of 0.0 Å for O and 0.8 Å for Ti", "hse06_gap_eV": 3.37, "r2scan_rvv10_gap_without_spin_orbit_coupling_eV": 2.2, "spin_orbit_coupling_included": false, "bare_ionisation_energy_eV": 7.5, "bare_electron_affinity_eV": 4.13}, "film": {"formula": "LuRh2", "space_group": "Fd-3m", "lattice_lengths_A": [7.389, 7.389, 7.389], "face": "(111)", "cells_in_the_ending": 1, "outer_planes_before_relaxing": "Lu, Rh at 0.5 Å, Lu at 1.1 Å, Rh₃ at 2.7 Å", "on_the_relaxed_bare_face": "each element's outermost atom lies at a depth of 0.0 Å for Lu and 0.2 Å for Rh", "note": "The lattice lengths are the unstrained crystal's, and the bare levels the strained film's.", "bare_work_function_eV": 3.85}, "fit": "2 cells of LuRh₂(111) on 2 of TiO₂(101), with [10-1] along [10-1], in 50.1 Å² and 132 atoms; the film is strained by +4.5% and +1.4% in the plane and −1.9% along its normal", "values": {"electron_barrier_eV": 0.44, "hole_barrier_eV": 2.94, "work_of_separation_J_per_m2": 3.48, "shortest_distance_across_A": 2.14, "interface_dipole_eV": -0.71}, "standard_errors": {"electron_barrier_eV": 0.2, "hole_barrier_eV": 0.2, "interface_dipole_eV": 0.2}, "definitions": {"electron_barrier_eV": "The substrate's conduction edge less the Fermi level.", "hole_barrier_eV": "The Fermi level less the substrate's valence edge.", "work_of_separation_J_per_m2": "The energy to part the interface into two relaxed slabs, with the film still strained.", "shortest_distance_across_A": "The shortest distance between an atom of the substrate and one of the film.", "interface_dipole_eV": "How far joining raises the film's levels against the substrate's, from where a common vacuum level puts them.", "standard_errors": "Rough allowances for tied endings, a field in a slab, charge in r²SCAN's bands or a semimetal's gap on the k-mesh. They aren't statistical, and leave out the method's own error."}, "search": ["the learned potential PET-MAD, with D3's dispersion, relaxed 30 placings of 3 pairs of endings, and has a work of separation of 3.56 J/m² for this one", "TiO₂ ends, before relaxing and in one cell of its face, in O₂, Ti₂ at 0.8 Å, O₂ at 1.5 Å, O₂ at 2.5 Å", "LuRh₂ ends, before relaxing and in one cell of its face, in Lu, Rh at 0.5 Å, Lu at 1.1 Å, Rh₃ at 2.7 Å"], "other_endings": [], "bonding": "shortest distance across 2.14 Å (Lu–O, the film's atom first); contacts within 1.17 times their covalent radii and 0.7 Å of both atoms' shortest: Lu–O 24.0 per nm² at 2.14–2.80 Å, Rh–O 2.0 per nm² at 2.25 Å, Rh–Ti 4.0 per nm² at 2.27–2.71 Å", "structure": {"cell_A": [[0.0, 5.458, 0.0], [-9.175, 0.0, 0.0], [0.0, 0.0, 44.8]], "symbols": "O O Ti Ti O O O O Ti Ti O O O O Ti Ti O O O O Ti Ti O O O O Ti Ti O O O O Ti Ti O O O O Ti Ti O O O O Ti Ti O O O O Ti Ti O O O O Ti Ti O O O O Ti Ti O O O O Ti Ti O O O O Ti Ti O O O O Ti Ti O O O O Ti Ti O O O O Ti Ti O O Rh Rh Rh Lu Rh Lu Rh Rh Rh Lu Rh Lu Rh Rh Rh Lu Rh Lu Rh Rh Rh Lu Rh Lu Rh Rh Rh Lu Rh Lu Rh Rh Rh Lu Rh Lu", "substrate_atoms": 96, "positions_from_the_learned_potential_A": [[-3.26, 4.52, 7.08], [-3.63, 1.8, 7.08], [-4.36, 0.34, 7.88], [-2.52, 3.07, 7.88], [-1.39, 1.43, 8.52], [-0.9, 4.16, 8.52], [-3.22, 2.94, 9.55], [-3.66, 0.21, 9.55], [-4.69, 4.09, 10.23], [-2.19, 1.36, 10.23], [-1.38, 5.3, 11.02], [-0.91, 2.57, 11.02], [-3.18, 1.35, 11.99], [-3.7, 4.08, 11.99], [-4.59, 2.55, 12.76], [-2.29, 5.28, 12.76], [-1.4, 3.73, 13.52], [-0.9, 1.0, 13.52], [-3.19, 5.24, 14.49], [-3.69, 2.51, 14.49], [-4.59, 0.95, 15.25], [-2.29, 3.68, 15.25], [-1.4, 2.12, 16.0], [-0.9, 4.85, 16.0], [-3.19, 3.63, 16.97], [-3.69, 0.91, 16.97], [-4.59, 4.81, 17.73], [-2.29, 2.08, 17.73], [-1.4, 0.52, 18.49], [-0.9, 3.25, 18.49], [-3.19, 2.03, 19.46], [-3.69, 4.76, 19.46], [-4.59, 3.2, 20.22], [-2.29, 0.48, 20.22], [-1.38, 4.39, 21.0], [-0.92, 1.67, 21.01], [-3.18, 0.42, 21.99], [-3.67, 3.12, 22.01], [-4.5, 1.52, 22.66], [-2.27, 4.26, 22.7], [-1.3, 2.88, 23.53], [-0.97, 0.16, 23.46], [-3.22, 4.35, 24.42], [-3.84, 1.84, 24.76], [-4.91, 3.7, 24.91], [-2.25, 2.83, 25.32], [-1.03, 1.48, 26.12], [-0.87, 4.23, 26.14], [-7.84, 4.52, 7.08], [-8.21, 1.8, 7.08], [-8.95, 0.34, 7.88], [-7.11, 3.07, 7.88], [-5.98, 1.43, 8.52], [-5.49, 4.16, 8.52], [-7.81, 2.94, 9.55], [-8.25, 0.21, 9.55], [-0.11, 4.09, 10.23], [-6.77, 1.36, 10.23], [-5.97, 5.3, 11.02], [-5.5, 2.57, 11.02], [-7.77, 1.35, 11.99], [-8.28, 4.08, 11.99], [0.0, 2.55, 12.76], [-6.88, 5.28, 12.76], [-5.98, 3.73, 13.52], [-5.49, 1.0, 13.52], [-7.78, 5.24, 14.49], [-8.28, 2.51, 14.49], [0.0, 0.95, 15.25], [-6.88, 3.68, 15.25], [-5.98, 2.12, 16.0], [-5.49, 4.85, 16.0], [-7.78, 3.63, 16.97], [-8.28, 0.91, 16.97], [0.0, 4.81, 17.73], [-6.88, 2.08, 17.73], [-5.98, 0.52, 18.49], [-5.49, 3.25, 18.49], [-7.78, 2.03, 19.46], [-8.28, 4.76, 19.46], [0.0, 3.2, 20.22], [-6.88, 0.48, 20.22], [-5.97, 4.37, 21.02], [-5.47, 1.63, 21.05], [-7.77, 0.44, 22.02], [-8.26, 3.16, 21.96], [-0.03, 1.65, 22.66], [-6.93, 4.28, 22.66], [-5.93, 2.68, 23.57], [-5.47, 5.39, 23.52], [-7.7, 4.63, 24.48], [-8.24, 1.76, 24.46], [-0.07, 0.1, 25.07], [-6.54, 0.95, 24.81], [-5.66, 5.08, 26.1], [-6.06, 2.41, 26.17], [-1.93, 2.01, 37.72], [-1.93, 4.66, 37.71], [-8.79, 0.6, 37.72], [-8.79, 3.33, 36.59], [-1.17, 0.61, 35.73], [-2.7, 3.33, 35.32], [-0.42, 4.68, 33.69], [-0.41, 1.99, 33.69], [-2.73, 0.61, 33.69], [-2.72, 3.34, 32.1], [-8.81, 3.26, 31.56], [-1.21, 0.61, 31.14], [-8.18, 1.88, 29.32], [-8.06, 4.59, 29.53], [-1.27, 3.27, 29.54], [-1.01, 0.27, 27.97], [-2.97, 3.52, 27.39], [-8.39, 2.86, 26.46], [-6.51, 4.74, 37.72], [-6.51, 1.93, 37.71], [-4.2, 3.33, 37.72], [-4.2, 0.6, 36.59], [-5.75, 3.34, 35.73], [-7.29, 0.61, 35.32], [-5.0, 1.96, 33.69], [-5.0, 4.72, 33.69], [-7.32, 3.34, 33.69], [-7.31, 0.61, 32.1], [-4.26, 0.68, 31.59], [-5.82, 3.36, 31.18], [-3.44, 4.88, 29.55], [-3.59, 2.12, 29.52], [-5.84, 0.69, 29.56], [-5.69, 3.6, 28.04], [-7.31, 0.37, 27.35], [-4.21, 0.98, 26.94]], "relaxed_positions_A": [[-3.26, 4.52, 7.08], [-3.63, 1.8, 7.08], [-4.36, 0.34, 7.88], [-2.52, 3.07, 7.88], [-1.39, 1.43, 8.52], [-0.9, 4.16, 8.52], [-3.22, 2.94, 9.55], [-3.66, 0.21, 9.55], [-4.69, 4.09, 10.23], [-2.19, 1.36, 10.23], [-1.38, 5.3, 11.02], [-0.91, 2.57, 11.02], [-3.18, 1.35, 11.99], [-3.7, 4.08, 11.99], [-4.59, 2.55, 12.76], [-2.29, 5.28, 12.76], [-1.4, 3.73, 13.52], [-0.9, 1.0, 13.52], [-3.19, 5.24, 14.49], [-3.69, 2.51, 14.49], [-4.59, 0.95, 15.25], [-2.29, 3.68, 15.25], [-1.4, 2.12, 16.0], [-0.9, 4.85, 16.0], [-3.19, 3.63, 16.97], [-3.69, 0.91, 16.97], [-4.59, 4.81, 17.73], [-2.29, 2.08, 17.73], [-1.4, 0.52, 18.49], [-0.9, 3.25, 18.49], [-3.19, 2.03, 19.46], [-3.69, 4.76, 19.46], [-4.59, 3.2, 20.22], [-2.29, 0.48, 20.22], [-1.38, 4.38, 20.98], [-0.92, 1.66, 20.98], [-3.18, 0.42, 21.99], [-3.67, 3.12, 22.0], [-4.51, 1.51, 22.66], [-2.25, 4.25, 22.69], [-1.31, 2.85, 23.53], [-0.95, 0.13, 23.43], [-3.22, 4.35, 24.4], [-3.85, 1.83, 24.79], [-4.9, 3.73, 24.92], [-2.29, 2.84, 25.35], [-1.06, 1.45, 26.11], [-0.83, 4.21, 26.13], [-7.84, 4.52, 7.08], [-8.21, 1.8, 7.08], [-8.95, 0.34, 7.88], [-7.11, 3.07, 7.88], [-5.98, 1.43, 8.52], [-5.49, 4.16, 8.52], [-7.81, 2.94, 9.55], [-8.25, 0.21, 9.55], [-0.11, 4.09, 10.23], [-6.77, 1.36, 10.23], [-5.97, 5.3, 11.02], [-5.5, 2.57, 11.02], [-7.77, 1.35, 11.99], [-8.28, 4.08, 11.99], [0.0, 2.55, 12.76], [-6.88, 5.28, 12.76], [-5.98, 3.73, 13.52], [-5.49, 1.0, 13.52], [-7.78, 5.24, 14.49], [-8.28, 2.51, 14.49], [0.0, 0.95, 15.25], [-6.88, 3.68, 15.25], [-5.98, 2.12, 16.0], [-5.49, 4.85, 16.0], [-7.78, 3.63, 16.97], [-8.28, 0.91, 16.97], [0.0, 4.81, 17.73], [-6.88, 2.08, 17.73], [-5.98, 0.52, 18.49], [-5.49, 3.25, 18.49], [-7.78, 2.03, 19.46], [-8.28, 4.76, 19.46], [0.0, 3.2, 20.22], [-6.88, 0.48, 20.22], [-5.96, 4.38, 21.01], [-5.48, 1.63, 21.05], [-7.76, 0.43, 22.01], [-8.25, 3.17, 21.95], [-0.04, 1.64, 22.67], [-6.92, 4.26, 22.65], [-5.93, 2.7, 23.58], [-5.46, 5.42, 23.54], [-7.68, 4.64, 24.48], [-8.24, 1.76, 24.45], [-0.06, 0.07, 25.06], [-6.55, 0.97, 24.81], [-5.63, 5.1, 26.11], [-6.1, 2.43, 26.2], [-1.99, 2.0, 37.69], [-1.99, 4.65, 37.68], [-8.84, 0.59, 37.69], [-8.85, 3.32, 36.56], [-1.23, 0.6, 35.7], [-2.76, 3.32, 35.29], [-0.47, 4.67, 33.66], [-0.47, 1.98, 33.66], [-2.79, 0.6, 33.66], [-2.78, 3.33, 32.07], [-8.86, 3.24, 31.54], [-1.26, 0.61, 31.13], [-8.24, 1.87, 29.37], [-8.1, 4.57, 29.52], [-1.32, 3.28, 29.51], [-1.0, 0.23, 27.92], [-3.03, 3.5, 27.39], [-8.42, 2.8, 26.46], [-6.57, 4.73, 37.69], [-6.57, 1.92, 37.68], [-4.26, 3.32, 37.69], [-4.26, 0.59, 36.56], [-5.81, 3.33, 35.7], [-7.35, 0.59, 35.29], [-5.06, 1.94, 33.66], [-5.06, 4.71, 33.66], [-7.38, 3.33, 33.66], [-7.37, 0.6, 32.07], [-4.32, 0.66, 31.57], [-5.89, 3.34, 31.18], [-3.46, 4.92, 29.52], [-3.67, 2.17, 29.58], [-5.89, 0.68, 29.53], [-5.73, 3.66, 28.01], [-7.34, 0.42, 27.35], [-4.25, 1.02, 26.97]], "largest_force_eV_per_A": 0.048}, "notes_on_the_results": {"warnings": ["The Fermi level has reached r²SCAN's own conduction band, whose carriers hold it back, so the barriers are less sure. The edges are read just behind the relaxed atoms.", "The joined cell has rearranged, moving an atom of Ti in TiO₂ by 1.8 Å, and another search could end elsewhere.", "The 4f electrons of Lu are held in the core, as for a trivalent atom. The earlier builds, which ran the first relaxations and any first HSE06 run, had pslibrary's PAW files with an added f projector that was set by agreement with VASP."]}, "run_times": ["structure search with the learned potential PET-MAD and D3 (132 atoms): 418 s on 16 vCPUs (AMD EPYC).", "r²SCAN+rVV10 potentials and edges of a bulk crystal in our DFT code (6 atoms): 4 s on 16 vCPUs (AMD EPYC).", "HSE06 band edges of a bulk crystal in our DFT code (6 atoms): 6 s on 16 vCPUs (AMD EPYC).", "r²SCAN+rVV10 relaxation of a slab in our DFT code, 2 runs (36 to 132 atoms): 123 to 3,813 s each on 16 vCPUs (Intel Xeon).", "r²SCAN+rVV10 single point of a slab in our DFT code, 2 runs (36 to 132 atoms): 112 to 5,445 s each on 16 vCPUs (Intel Xeon).", "r²SCAN+rVV10 relaxation of a slab in our DFT code (96 atoms): 104 s on 16 vCPUs (Intel Xeon).", "r²SCAN+rVV10 single point of a slab in our DFT code (96 atoms): 98 s on 16 vCPUs (Intel Xeon).", "r²SCAN+rVV10 single point of a slab in our DFT code (132 atoms): 993 s on 32 vCPUs (Intel Xeon).", "r²SCAN+rVV10 single point of a slab in our DFT code (96 atoms): 82 s on 16 vCPUs (AMD EPYC).", "r²SCAN+rVV10 single point of a slab in our DFT code (36 atoms): 278 s on 8 vCPUs (Intel Xeon).", "potentials and band edges of a bulk crystal in our DFT code, in r²SCAN+rVV10 (6 atoms): 4 s on 16 vCPUs (AMD EPYC).", "HSE06 band edges of TiO₂, at listed points and over the zone, in our DFT code (6 atoms): 10 s on 16 vCPUs (AMD EPYC)."]}